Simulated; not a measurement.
{"material": "P-1 HfZrO₄(101) [baddeleyite (-101)] on I4/mcm BaTe₂(112)", "family": "junctions of semiconductors and insulators", "design": {"substrate": "BaTe2", "film": "HfZrO4", "fit": 1}, "method": "One abrupt interface between two stoichiometric slabs in vacuum, at 0 K, with the film strained to the substrate. Indices are on the axes of each space group's standard setting. Each crystal was relaxed beforehand in r²SCAN+rVV10 in VASP. The learned potential PET-MAD ranked its faces and endings, and with D3 chose the arrangement, and but for magnetic metals and some other magnets set the film's thinning and inner displacements and each slab's far face, which DFT holds as they are. r²SCAN+rVV10 in our DFT code (PAW, 480 eV, dipole correction) relaxed up to 6 Å on each side of the interface, and the same atoms of each slab alone, for up to three pairs of endings. The values are those of the pair with the highest work of separation less the cost of its two cuts, which is the potential's less what the bare slabs gain in DFT. Band edges are those of the unstrained bulk crystals in HSE06, plus any spin–orbit shift from r²SCAN in VASP, lined up by the atoms' potentials in each slab's middle, and followed to the interface along any field there.", "check_against_measurements": {"summary": "The valence offsets were compared with published measurements on 103 pairs, whatever face was measured, and the conduction offsets on 40, many of them derived from measured gaps. They were 0.91 and 0.93 eV off (root mean square). Half of the valence offsets were within 0.38 eV, but 19 missed by over 1 eV, and the worst by 3.9 eV. Sorted afterwards, those with a face that is said to be made neutral by a partly filled plane, or with a warning of a field, did no better than predicting no change, and those with a gap of over 6 eV were about 1.2 eV off. The work and the dipole are unchecked. About a fifth of the library was added after this comparison: most of its magnets, ordered alloys and semimetals, every crystal of over 24 atoms, and those with Pr, Nd or a noble gas.", "properties": {"valence offset": {"bar": "missed, with a mean error in a change of 0.92 eV, against a bar of 0.35 and 1.76 for predicting no change", "least_change_taken_as_resolved": "0.95 eV"}, "conduction offset": {"bar": "missed, with a mean error in a change of 0.70 eV, against a bar of 0.35 and 1.42 for predicting no change", "least_change_taken_as_resolved": "0.95 eV"}}}, "warnings": ["Under this face, HfZrO₄'s ordered cell has planes with unlike shares of Hf and Zr, where a random alloy's are alike. So its bare levels and the values belong to this ordering and ending, and needn't be the alloy's.", "HfZrO₄ is a small ordered cell, which stands for a crystal whose mixed atoms are usually disordered. Its gap and band edges may differ from a random one's by a few tenths of an eV.", "Nothing tests how far the two crystals would react in time, or whether this interface could be grown. Other faces, endings or oxygen contents can give very different values."], "caution": "Some of these results are doubtful; see the notes after them.", "substrate": {"formula": "BaTe2", "space_group": "I4/mcm", "lattice_lengths_A": [7.206, 7.206, 8.941], "face": "(112)", "cells_in_the_ending": 1, "outer_planes_before_relaxing": "Te, Ba₂Te₂ at 0.9 Å, Te at 1.8 Å", "on_the_relaxed_bare_face": "each element's outermost atom lies at a depth of 0.0 Å for Te and 1.0 Å for Ba", "hse06_gap_eV": 1.08, "r2scan_rvv10_gap_without_spin_orbit_coupling_eV": 0.75, "spin_orbit_coupling_included": true, "bare_ionisation_energy_eV": 4.09, "bare_electron_affinity_eV": 3.01}, "film": {"formula": "HfZrO4", "space_group": "P-1", "lattice_lengths_A": [5.118, 5.194, 5.295], "face": "(101)", "cells_in_the_ending": 1, "outer_planes_before_relaxing": "O, HfO at 0.7 Å, HfO at 1.1 Å, O₂ at 1.9 Å (the cut goes through a plane of O₂, and leaves it partly filled, with O)", "on_the_relaxed_bare_face": "each element's outermost atom lies at a depth of 0.0 Å for O, 0.9 Å for Hf and 2.6 Å for Zr", "note": "The lattice lengths are the unstrained crystal's, and the bare levels the strained film's.", "hse06_gap_eV": 5.37, "r2scan_rvv10_gap_without_spin_orbit_coupling_eV": 4.29, "spin_orbit_coupling_included": true, "bare_ionisation_energy_eV": 7.49, "bare_electron_affinity_eV": 2.12}, "fit": "2 cells of HfZrO₄(101) on 1 of BaTe₂(112), with [10-1] along [11-1], in 69.1 Å² and 162 atoms; the film is strained by +0.6% and −1.9% in the plane and +1.0% along its normal", "values": {"valence_offset_eV": -3.42, "conduction_offset_eV": 0.86, "work_of_separation_J_per_m2": 1.1, "shortest_distance_across_A": 2.52, "interface_dipole_eV": -0.03, "alignment": "straddling (type I), with the lower conduction edge in BaTe₂ and the higher valence edge in BaTe₂"}, "standard_errors": {}, "definitions": {"valence_offset_eV": "The film's valence edge less the substrate's.", "conduction_offset_eV": "The film's conduction edge less the substrate's.", "work_of_separation_J_per_m2": "The energy to part the interface into two relaxed slabs, with the film still strained.", "shortest_distance_across_A": "The shortest distance between an atom of the substrate and one of the film.", "interface_dipole_eV": "How far joining raises the film's levels against the substrate's, from where a common vacuum level puts them."}, "search": ["the learned potential PET-MAD, with D3's dispersion, relaxed 32 placings of 2 pairs of endings, and has a work of separation of 1.13 J/m² for this one", "BaTe₂ ends, before relaxing and in one cell of its face, in Te, Ba₂Te₂ at 0.9 Å, Te at 1.8 Å", "HfZrO₄ ends, before relaxing and in one cell of its face, in O, HfO at 0.7 Å, HfO at 1.1 Å, O₂ at 1.9 Å (the cut goes through a plane of O₂, and leaves it partly filled, with O)", "HfZrO₄'s indices are on its ordered cell's axes, and its (101) is the (-101) face of its parent baddeleyite"], "other_endings": ["in the same DFT with HfZrO₄ ending in O, ZrO at 0.7 Å, ZrO at 1.1 Å, O₂ at 1.9 Å (the cut goes through a plane of O₂, and leaves it partly filled, with O), which ranks 0.06 J/m² behind: valence offset −3.29 eV, conduction offset +1.00 eV, dipole −0.04 eV and work of separation 1.04 J/m², with a bare ionisation energy of 7.35 eV for HfZrO₄ and O–Ba nearest across (its joined cell's furthest atom, of Te, moved 0.61 Å)"], "bonding": "shortest distance across 2.52 Å (O–Ba, the film's atom first); contacts within 1.17 times their covalent radii and 0.7 Å of both atoms' shortest: O–Ba 4.3 per nm² at 2.52–2.98 Å, Hf–Te 4.3 per nm² at 2.94–3.61 Å", "structure": {"cell_A": [[6.779, 0.0, 0.0], [0.0, 10.191, 0.0], [0.0, 0.0, 57.6]], "symbols": "Te Ba Ba Te Te Te Te Ba Ba Te Te Te Te Ba Ba Te Te Te Te Ba Ba Te Te Te Te Ba Ba Te Te Te Te Ba Ba Te Te Te Te Ba Ba Te Te Te O Zr O O Zr O O Hf O O Hf O O Zr O O Zr O O Hf O O Hf O O Zr O O Zr O O Hf O O Hf O O Zr O O Zr O O Hf O O Hf O O Zr O O Zr O O Hf O O Hf O O Zr O O Zr O O Hf O O Hf O O Zr O O Zr O O Hf O O Hf O O Zr O O Zr O O Hf O O Hf O O Zr O O Zr O O Hf O O Hf O O Zr O O Zr O O Hf O O Hf O", "substrate_atoms": 42, "positions_from_the_learned_potential_A": [[5.68, 7.64, 7.17], [1.09, 10.14, 8.24], [1.09, 5.15, 8.24], [4.52, 1.15, 8.09], [4.52, 3.95, 8.09], [3.59, 7.65, 9.0], [1.75, 2.55, 10.55], [4.12, 5.08, 11.49], [4.13, 0.02, 11.49], [0.75, 6.25, 11.51], [0.75, 9.03, 11.51], [6.46, 2.55, 12.42], [4.73, 7.64, 13.94], [0.29, 0.0, 14.86], [0.29, 5.1, 14.86], [3.68, 1.15, 14.86], [3.68, 3.94, 14.86], [2.63, 7.64, 15.78], [0.9, 2.55, 17.3], [3.24, 5.1, 18.22], [3.24, 0.0, 18.22], [6.63, 6.25, 18.22], [6.63, 9.04, 18.22], [5.58, 2.55, 19.14], [3.85, 7.64, 20.66], [6.19, 0.0, 21.58], [6.19, 5.1, 21.58], [2.8, 1.15, 21.58], [2.8, 3.94, 21.58], [1.75, 7.64, 22.5], [0.02, 2.55, 24.02], [2.4, 5.04, 24.92], [2.48, 0.07, 24.9], [5.84, 6.32, 24.98], [5.92, 9.11, 24.91], [4.78, 2.69, 25.97], [3.28, 7.6, 26.97], [5.05, 0.09, 28.48], [5.48, 5.2, 28.61], [1.57, 1.21, 28.24], [2.08, 3.98, 28.33], [1.1, 7.96, 28.62], [1.17, 9.05, 50.43], [2.95, 9.46, 49.53], [4.92, 8.39, 49.55], [4.6, 5.74, 49.36], [6.47, 4.6, 49.18], [1.62, 5.66, 48.72], [2.77, 8.09, 48.15], [4.74, 7.21, 47.85], [6.76, 8.32, 47.64], [6.28, 5.82, 47.31], [1.45, 6.85, 47.12], [3.39, 6.08, 46.69], [4.6, 8.63, 46.28], [6.47, 9.37, 45.69], [1.71, 8.34, 45.54], [1.24, 5.74, 45.32], [3.26, 4.69, 45.2], [5.17, 5.38, 44.56], [6.33, 7.93, 44.27], [1.49, 7.23, 43.71], [3.5, 8.26, 43.55], [2.98, 5.79, 43.31], [5.0, 6.82, 43.15], [0.16, 6.13, 42.59], [1.32, 8.68, 42.29], [3.25, 9.36, 41.69], [5.25, 8.31, 41.54], [4.76, 5.73, 41.31], [6.77, 4.69, 41.16], [1.91, 5.37, 40.55], [3.08, 7.92, 40.26], [5.02, 7.22, 39.7], [0.25, 8.25, 39.54], [6.51, 5.78, 39.3], [1.75, 6.81, 39.15], [3.69, 6.12, 38.58], [4.85, 8.67, 38.29], [6.77, 9.34, 37.68], [2.0, 8.3, 37.53], [1.51, 5.72, 37.31], [3.51, 4.67, 37.16], [5.44, 5.35, 36.55], [6.6, 7.91, 36.25], [1.75, 7.2, 35.67], [3.75, 8.23, 35.54], [3.27, 5.76, 35.28], [5.29, 6.8, 35.16], [0.41, 6.09, 34.54], [1.62, 8.62, 34.2], [3.52, 9.36, 33.71], [5.46, 8.34, 33.57], [5.01, 5.75, 33.26], [0.28, 4.63, 33.01], [2.22, 5.45, 32.53], [3.37, 8.11, 32.08], [5.34, 7.1, 31.8], [0.42, 8.12, 31.65], [6.73, 5.71, 31.22], [2.07, 6.87, 31.17], [4.03, 6.47, 30.37], [1.17, 3.95, 50.43], [2.95, 4.36, 49.53], [4.92, 3.29, 49.55], [4.6, 0.65, 49.36], [6.47, 9.7, 49.18], [1.62, 0.56, 48.72], [2.77, 3.0, 48.15], [4.74, 2.11, 47.85], [6.76, 3.23, 47.64], [6.28, 0.73, 47.31], [1.45, 1.75, 47.12], [3.39, 0.99, 46.69], [4.6, 3.54, 46.28], [6.47, 4.28, 45.69], [1.71, 3.24, 45.54], [1.24, 0.65, 45.32], [3.26, 9.78, 45.2], [5.17, 0.28, 44.56], [6.33, 2.84, 44.27], [1.49, 2.14, 43.71], [3.5, 3.17, 43.55], [2.98, 0.7, 43.31], [5.0, 1.73, 43.15], [0.16, 1.03, 42.59], [1.32, 3.58, 42.29], [3.25, 4.26, 41.69], [5.25, 3.22, 41.54], [4.76, 0.64, 41.31], [6.77, 9.78, 41.16], [1.91, 0.27, 40.55], [3.08, 2.82, 40.26], [5.02, 2.13, 39.7], [0.25, 3.16, 39.54], [6.51, 0.68, 39.3], [1.75, 1.72, 39.15], [3.69, 1.02, 38.58], [4.85, 3.57, 38.29], [6.77, 4.25, 37.68], [2.0, 3.21, 37.53], [1.51, 0.62, 37.31], [3.51, 9.77, 37.16], [5.44, 0.26, 36.55], [6.6, 2.81, 36.25], [1.75, 2.11, 35.68], [3.75, 3.14, 35.53], [3.27, 0.67, 35.29], [5.29, 1.71, 35.16], [0.42, 0.99, 34.56], [1.61, 3.51, 34.17], [3.51, 4.23, 33.68], [5.49, 3.24, 33.56], [5.02, 0.66, 33.28], [0.28, 9.74, 33.04], [2.23, 0.39, 32.54], [3.39, 3.0, 32.07], [5.36, 2.0, 31.79], [0.42, 3.05, 31.53], [6.77, 0.6, 31.28], [2.04, 1.76, 31.13], [4.07, 1.35, 30.39]], "relaxed_positions_A": [[5.68, 7.64, 7.17], [1.09, 10.14, 8.24], [1.09, 5.15, 8.24], [4.52, 1.15, 8.09], [4.52, 3.95, 8.09], [3.59, 7.65, 9.0], [1.75, 2.55, 10.55], [4.12, 5.08, 11.49], [4.13, 0.02, 11.49], [0.75, 6.25, 11.51], [0.75, 9.03, 11.51], [6.46, 2.55, 12.42], [4.73, 7.64, 13.94], [0.29, 0.0, 14.86], [0.29, 5.1, 14.86], [3.68, 1.15, 14.86], [3.68, 3.94, 14.86], [2.63, 7.64, 15.78], [0.9, 2.55, 17.3], [3.24, 5.1, 18.22], [3.24, 0.0, 18.22], [6.63, 6.25, 18.22], [6.63, 9.04, 18.22], [5.58, 2.55, 19.14], [3.85, 7.64, 20.66], [6.19, 0.0, 21.58], [6.19, 5.1, 21.58], [2.8, 1.15, 21.58], [2.8, 3.94, 21.58], [1.75, 7.64, 22.5], [0.02, 2.55, 24.02], [2.38, 5.05, 24.91], [2.49, 0.07, 24.88], [5.8, 6.34, 24.99], [5.92, 9.16, 24.91], [4.78, 2.7, 25.97], [3.24, 7.58, 26.97], [5.01, 0.07, 28.43], [5.47, 5.23, 28.57], [1.52, 1.26, 28.23], [2.07, 4.04, 28.36], [1.08, 8.02, 28.65], [1.16, 9.04, 50.43], [2.94, 9.45, 49.53], [4.91, 8.38, 49.55], [4.59, 5.74, 49.36], [6.46, 4.59, 49.18], [1.61, 5.65, 48.72], [2.76, 8.09, 48.16], [4.73, 7.2, 47.85], [6.75, 8.31, 47.64], [6.27, 5.82, 47.31], [1.44, 6.84, 47.12], [3.38, 6.08, 46.7], [4.59, 8.62, 46.29], [6.46, 9.36, 45.7], [1.7, 8.33, 45.54], [1.23, 5.74, 45.33], [3.25, 4.68, 45.2], [5.16, 5.37, 44.56], [6.32, 7.92, 44.27], [1.48, 7.23, 43.71], [3.49, 8.26, 43.55], [2.97, 5.78, 43.31], [4.99, 6.82, 43.16], [0.15, 6.12, 42.59], [1.31, 8.67, 42.3], [3.24, 9.35, 41.69], [5.24, 8.31, 41.54], [4.75, 5.72, 41.32], [6.76, 4.68, 41.17], [1.9, 5.36, 40.56], [3.07, 7.91, 40.26], [5.01, 7.21, 39.7], [0.24, 8.24, 39.55], [6.5, 5.77, 39.31], [1.74, 6.8, 39.15], [3.68, 6.11, 38.59], [4.84, 8.66, 38.29], [6.77, 9.34, 37.68], [1.99, 8.29, 37.53], [1.5, 5.71, 37.31], [3.5, 4.67, 37.16], [5.43, 5.35, 36.55], [6.59, 7.9, 36.26], [1.74, 7.19, 35.67], [3.75, 8.22, 35.55], [3.26, 5.76, 35.29], [5.29, 6.79, 35.15], [0.42, 6.08, 34.54], [1.61, 8.63, 34.24], [3.51, 9.34, 33.71], [5.46, 8.33, 33.58], [5.02, 5.73, 33.25], [0.27, 4.62, 33.0], [2.22, 5.42, 32.53], [3.35, 8.06, 32.14], [5.33, 7.1, 31.79], [0.43, 8.11, 31.68], [6.74, 5.71, 31.23], [2.06, 6.85, 31.17], [4.03, 6.48, 30.37], [1.16, 3.95, 50.43], [2.94, 4.35, 49.53], [4.91, 3.28, 49.55], [4.59, 0.64, 49.36], [6.46, 9.69, 49.18], [1.61, 0.56, 48.72], [2.76, 2.99, 48.16], [4.73, 2.1, 47.85], [6.75, 3.22, 47.64], [6.27, 0.72, 47.31], [1.44, 1.74, 47.12], [3.38, 0.98, 46.7], [4.59, 3.53, 46.29], [6.46, 4.27, 45.7], [1.7, 3.23, 45.54], [1.23, 0.64, 45.33], [3.25, 9.77, 45.2], [5.16, 0.27, 44.56], [6.32, 2.83, 44.27], [1.48, 2.13, 43.71], [3.49, 3.16, 43.55], [2.97, 0.69, 43.31], [4.99, 1.72, 43.16], [0.15, 1.03, 42.59], [1.31, 3.58, 42.3], [3.24, 4.25, 41.69], [5.24, 3.21, 41.54], [4.75, 0.63, 41.32], [6.76, 9.78, 41.17], [1.9, 0.26, 40.56], [3.07, 2.82, 40.26], [5.01, 2.12, 39.7], [0.24, 3.15, 39.55], [6.5, 0.68, 39.31], [1.74, 1.71, 39.15], [3.68, 1.01, 38.59], [4.84, 3.56, 38.29], [6.77, 4.24, 37.68], [1.99, 3.2, 37.53], [1.5, 0.62, 37.31], [3.5, 9.76, 37.16], [5.43, 0.25, 36.55], [6.59, 2.8, 36.26], [1.74, 2.1, 35.67], [3.74, 3.13, 35.54], [3.26, 0.67, 35.3], [5.29, 1.7, 35.16], [0.42, 0.98, 34.57], [1.6, 3.5, 34.19], [3.51, 4.22, 33.68], [5.48, 3.23, 33.56], [5.02, 0.64, 33.28], [0.27, 9.72, 33.05], [2.24, 0.36, 32.54], [3.37, 2.95, 32.11], [5.34, 1.98, 31.78], [0.41, 3.05, 31.54], [6.78, 0.6, 31.3], [2.02, 1.73, 31.13], [4.05, 1.31, 30.41]], "largest_force_eV_per_A": 0.012}, "notes_on_the_results": {"warnings": ["HfZrO₄'s bare levels, and so the dipole, are those of its partly filled plane, and may be far from a real surface's. So may the line-up, where the crystals hardly bond."]}, "run_times": ["structure search with the learned potential PET-MAD and D3 (162 atoms): 465 s on 16 vCPUs (AMD EPYC).", "r²SCAN+rVV10 potentials and edges of a bulk crystal in our DFT code, 2 runs (6 to 12 atoms): 6 to 13 s each on 16 vCPUs (AMD EPYC, Intel Xeon).", "HSE06 band edges of a bulk crystal in our DFT code, 2 runs (6 to 12 atoms): 9 to 25 s each on 16 vCPUs (AMD EPYC).", "r²SCAN+rVV10 relaxation of a slab in our DFT code, 5 runs (42 to 162 atoms): 72 to 1,051 s each on 16 vCPUs (AMD EPYC, Intel Xeon).", "r²SCAN+rVV10 single point of a slab in our DFT code, 5 runs (42 to 162 atoms): 31 to 495 s each on 16 vCPUs (AMD EPYC, Intel Xeon)."]}